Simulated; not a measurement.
{"formula": "Fr2PdBr6", "space_group": "Fm-3m", "property": "relaxed structure and formation energy", "method": {"name": "r²SCAN+rVV10", "program": "dft", "known_error": "On compounds with a large volume per atom in our tests, it missed measured formation enthalpies by 0.06 eV per atom and volumes by 1.7% on average."}, "notes": ["A learned potential took the relaxation's first steps, and DFT finished it. No distortion of lower symmetry was looked for, except any that an order of spins or orbitals brings, so the crystal may be unstable against one.", "The values with spin–orbit coupling rest on a further run, with no atom moved. All the others leave it out.", "The hull is built from a list of measured and predicted phases of these elements, in the same method. Most of those were relaxed by a learned potential and then loosely by DFT, which in a few left the potential's cell as it was.", "Rough estimates, from structures that learned potentials relaxed, put some other structures of this formula higher, and DFT didn't calculate them.", "Nearly all the compounds of Fr from which the hull is built are copies of like elements' compounds, so a missing competing phase is likelier than usual.", "Francium has no stable isotope, so this crystal is radioactive."], "caution": "Some of these results are doubtful; see the notes after them.", "structure": {"cell": {"a": 10.712}, "sites": [["Fr", "8c", 0.25, 0.25, 0.25], ["Pd", "4a", 0, 0, 0], ["Br", "24e", 0.2329, 0, 0]], "relaxed_in": "r²SCAN+rVV10", "before_relaxation": {"source": "a guess, made by putting other elements into another crystal's structure, with its cell estimated from like compounds, by learned potentials and a fit to DFT's volumes", "space_group": "Fm-3m", "cell": {"a": 10.908}, "sites": [["Fr", "8c", 0.25, 0.25, 0.25], ["Pd", "4a", 0, 0, 0], ["Br", "24e", 0.2316, 0, 0]]}}, "values": {"formation_energy_eV_per_atom": -1.161, "energy_above_hull_meV_per_atom": 0, "band_gap_eV": 0.84, "gap_is_direct": false, "least_direct_gap_eV": 0.86, "density_g_per_cm3": 5.58, "volume_Å3_per_atom": 34.14, "magnetic_order": "none", "formation_energy_with_spin_orbit_eV_per_atom": -1.16, "band_gap_with_spin_orbit_eV": 0.76, "least_direct_gap_with_spin_orbit_eV": 0.86, "dimensions_of_bonding": 3, "is_polar": false, "nearest_neighbours_Å": {"Pd–Br": 2.49, "Fr–Br": 3.79}, "neighbours": {"Fr": "12 Br at 3.79 Å [FrBr₁₂ cuboctahedron]", "Pd": "6 Br at 2.49 Å [PdBr₆ octahedron]", "Br": "1 Pd at 2.49 Å and 4 Fr at 3.79 Å"}, "lowest_mixture_of_other_formulas": [{"formula": "Fr2PdBr5", "space_group": "P4/mmm", "share_of_atoms": 0.741, "formation_energy_eV_per_atom": -1.243, "structure_is_by_analogy": true}, {"formula": "FrBr4", "space_group": "P2_1/c", "share_of_atoms": 0.185, "formation_energy_eV_per_atom": -0.864, "structure_is_by_analogy": true}, {"formula": "PdBr3", "space_group": "C2/c", "share_of_atoms": 0.074, "formation_energy_eV_per_atom": -0.351, "structure_is_by_analogy": true}], "energy_above_that_mixture_meV_per_atom": -54}, "notes_on_the_results": {"notes": ["The formation energy is relative to bcc Fr (a calculated form, as the solid has never been made), fcc Pd (ferromagnetic in r²SCAN+rVV10, unlike the real metal; the moments lower that metal by about 10 meV per Pd atom) and solid Br₂.", "The relaxed crystal is itself among the listed phases, one built by analogy with a form of Cs₂PdBr₆.", "No moments survive from a start with parallel spins.", "The band gap is indirect, from Γ to X. The least direct gap lies at X.", "In our tests on compounds of Rh, Ir, Pd, Pt or Au with oxygen or a halogen, so narrow a gap in r²SCAN+rVV10 was typically 45 to 65% narrower than HSE06's, which may itself be too wide."]}, "run_times": {"relaxation_and_ground_state": ["The learned potential PET-MAD, first guess at the structure, which DFT may not use (9 atoms): 20 s on 4 vCPUs (Intel Xeon).", "r²SCAN+rVV10 single point, 3 runs (9 atoms): from 26 s (3×3×3 k-mesh, spin-polarised) to 36 s (5×5×5 k-mesh) on 4 vCPUs (Intel Xeon), summing to 96 s.", "r²SCAN+rVV10 relaxation (9 atoms, 3×3×3 k-mesh, 4 steps): 80 s on 4 vCPUs (Intel Xeon).", "r²SCAN+rVV10 single point with band energies, 3 runs (9 atoms, 4×4×4 k-mesh): from 20 s (bands at 11 k-points) to 44 s (bands at 12 k-points) on 4 vCPUs (Intel Xeon), summing to 85 s.", "r²SCAN+rVV10+SOC single point with band energies (9 atoms, 4×4×4 k-mesh, bands at 9 k-points): 23 s on 16 vCPUs (AMD EPYC).", "Together these used 25 vCPU-minutes."]}}